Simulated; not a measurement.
{"material": "Pnma BaCO₃(100) on P-3m1 La₂O₃(0001)", "family": "junctions of semiconductors and insulators", "design": {"substrate": "La2O3", "film": "BaCO3", "fit": 1}, "method": "One abrupt interface between two stoichiometric slabs in vacuum, at 0 K, with the film strained to the substrate. Indices are on the axes of each space group's standard setting. Each crystal was relaxed beforehand in r²SCAN+rVV10 in VASP. The learned potential PET-MAD ranked its faces and endings, and with D3 chose the arrangement, and but for magnetic metals and some other magnets set the film's thinning and inner displacements and each slab's far face, which DFT holds as they are. r²SCAN+rVV10 in our DFT code (PAW, 480 eV, dipole correction) relaxed up to 6 Å on each side of the interface, and the same atoms of each slab alone, for up to three pairs of endings. The values are those of the pair with the highest work of separation less the cost of its two cuts, which is the potential's less what the bare slabs gain in DFT. Band edges are those of the unstrained bulk crystals in HSE06, plus any spin–orbit shift from r²SCAN in VASP, lined up by the atoms' potentials in each slab's middle, and followed to the interface along any field there.", "check_against_measurements": {"summary": "The valence offsets were compared with published measurements on 103 pairs, whatever face was measured, and the conduction offsets on 40, many of them derived from measured gaps. They were 0.91 and 0.93 eV off (root mean square). Half of the valence offsets were within 0.38 eV, but 19 missed by over 1 eV, and the worst by 3.9 eV. Sorted afterwards, those with a face that is said to be made neutral by a partly filled plane, or with a warning of a field, did no better than predicting no change, and those with a gap of over 6 eV were about 1.2 eV off. The work and the dipole are unchecked. About a fifth of the library was added after this comparison: most of its magnets, ordered alloys and semimetals, every crystal of over 24 atoms, and those with Pr, Nd or a noble gas.", "properties": {"valence offset": {"bar": "missed, with a mean error in a change of 0.92 eV, against a bar of 0.35 and 1.76 for predicting no change", "least_change_taken_as_resolved": "0.95 eV"}, "conduction offset": {"bar": "missed, with a mean error in a change of 0.70 eV, against a bar of 0.35 and 1.42 for predicting no change", "least_change_taken_as_resolved": "0.95 eV"}}}, "warnings": ["Nothing tests how far the two crystals would react in time, or whether this interface could be grown. Other faces, endings or oxygen contents can give very different values."], "substrate": {"formula": "La2O3", "space_group": "P-3m1", "lattice_lengths_A": [3.924, 3.924, 6.077], "face": "(0001)", "cells_in_the_ending": 1, "outer_planes_before_relaxing": "O, La at 0.7 Å, O at 2.1 Å", "on_the_relaxed_bare_face": "each element's outermost atom lies at a depth of 0.0 Å for O and 0.6 Å for La", "hse06_gap_eV": 5.27, "r2scan_rvv10_gap_without_spin_orbit_coupling_eV": 4.18, "spin_orbit_coupling_included": true, "bare_ionisation_energy_eV": 6.37, "bare_electron_affinity_eV": 1.09}, "film": {"formula": "BaCO3", "space_group": "Pnma", "lattice_lengths_A": [6.271, 5.323, 8.919], "face": "(100)", "cells_in_the_ending": 1, "outer_planes_before_relaxing": "CO₃, Ba₂ at 1.0 Å, CO₃ at 2.1 Å", "on_the_relaxed_bare_face": "each element's outermost atom lies at a depth of 0.0 Å for O, 0.0 Å for C and 0.9 Å for Ba", "note": "The lattice lengths are the unstrained crystal's, and the bare levels the strained film's.", "hse06_gap_eV": 6.26, "r2scan_rvv10_gap_without_spin_orbit_coupling_eV": 4.91, "spin_orbit_coupling_included": true, "bare_ionisation_energy_eV": 6.86, "bare_electron_affinity_eV": 0.59}, "fit": "2 cells of BaCO₃(100) on 7 of La₂O₃(0001), with [01-1] along [5-4-10], in 93.3 Å² and 225 atoms; the film is strained by +0.8% and −2.5% in the plane and +1.5% along its normal", "values": {"valence_offset_eV": -1.15, "conduction_offset_eV": -0.16, "work_of_separation_J_per_m2": 0.76, "shortest_distance_across_A": 2.6, "interface_dipole_eV": -0.65, "alignment": "staggered (type II), with the lower conduction edge in BaCO₃ and the higher valence edge in La₂O₃"}, "standard_errors": {}, "definitions": {"valence_offset_eV": "The film's valence edge less the substrate's.", "conduction_offset_eV": "The film's conduction edge less the substrate's.", "work_of_separation_J_per_m2": "The energy to part the interface into two relaxed slabs, with the film still strained.", "shortest_distance_across_A": "The shortest distance between an atom of the substrate and one of the film.", "interface_dipole_eV": "How far joining raises the film's levels against the substrate's, from where a common vacuum level puts them."}, "search": ["the learned potential PET-MAD, with D3's dispersion, relaxed 32 placings, and has a work of separation of 0.94 J/m² for this one", "La₂O₃ ends, before relaxing and in one cell of its face, in O, La at 0.7 Å, O at 2.1 Å", "BaCO₃ ends, before relaxing and in one cell of its face, in CO₃, Ba₂ at 1.0 Å, CO₃ at 2.1 Å"], "other_endings": [], "bonding": "shortest distance across 2.60 Å (O–La, the film's atom first); contacts within 1.17 times their covalent radii and 0.7 Å of both atoms' shortest: O–La 5.4 per nm² at 2.60–3.11 Å, Ba–O 4.3 per nm² at 2.61–3.23 Å, C–La 4.3 per nm² at 3.13–3.28 Å", "structure": {"cell_A": [[-1.962, 10.195, 0.0], [-7.848, -6.797, 0.0], [0.0, 0.0, 50.4]], "symbols": "O La O La O O La O La O O La O La O O La O La O O La O La O O La O La O O La O La O O La O La O O La O La O O La O La O O La O La O O La O La O O La O La O O La O La O O La O La O O La O La O O La O La O O La O La O O La O La O O La O La O O La O La O O O C O Ba Ba O C O O O O C O Ba Ba O C O O C O O O Ba Ba O C O O O O C O Ba Ba O C O O O O C O Ba Ba O C O O C O O O Ba Ba O C O O O O C O Ba Ba O C O O O O C O Ba Ba O C O O C O O O Ba Ba O C O O O O C O Ba Ba O C O O O O C O Ba Ba O C O O C O O O Ba Ba O C O O", "substrate_atoms": 105, "positions_from_the_learned_potential_A": [[-5.89, -1.14, 7.1], [-3.93, -2.27, 7.73], [-5.88, -3.39, 9.26], [-5.89, -1.13, 10.75], [-3.92, -2.26, 11.43], [-5.89, -1.13, 13.19], [-3.92, -2.27, 13.85], [-5.89, -3.4, 15.34], [-5.89, -1.13, 16.83], [-3.92, -2.27, 17.49], [-5.91, -1.16, 19.52], [-3.91, -2.28, 20.0], [-5.99, -3.84, 21.44], [-5.94, -0.94, 22.78], [-3.95, -2.13, 22.56], [-7.85, 2.26, 7.1], [-5.89, 1.13, 7.73], [-7.85, 0.01, 9.26], [-7.85, 2.26, 10.75], [-5.88, 1.13, 11.43], [-7.85, 2.27, 13.19], [-5.89, 1.13, 13.85], [-7.85, 0.0, 15.34], [-7.85, 2.27, 16.83], [-5.89, 1.13, 17.49], [-7.85, 2.29, 19.17], [-5.93, 1.23, 19.96], [-7.86, 0.49, 21.62], [-7.82, 2.35, 23.11], [-5.93, 1.08, 23.99], [-3.93, 2.26, 7.1], [-1.96, 1.13, 7.73], [-3.92, 0.01, 9.26], [-3.93, 2.26, 10.75], [-1.96, 1.13, 11.43], [-3.92, 2.27, 13.19], [-1.96, 1.13, 13.85], [-3.92, 0.0, 15.34], [-3.92, 2.27, 16.83], [-1.96, 1.13, 17.49], [-3.99, 2.34, 19.2], [-2.03, 1.17, 19.9], [-4.07, 0.51, 21.55], [-3.97, 2.33, 23.04], [-2.07, 1.29, 23.9], [-5.89, 5.66, 7.1], [-3.93, 4.53, 7.73], [-5.88, 3.4, 9.26], [-5.89, 5.66, 10.75], [-3.92, 4.53, 11.43], [-5.89, 5.66, 13.19], [-3.92, 4.53, 13.85], [-5.89, 3.4, 15.34], [-5.89, 5.66, 16.83], [-3.92, 4.53, 17.49], [-5.79, 5.68, 19.41], [-3.81, 4.48, 20.06], [-6.2, 3.29, 21.55], [-6.06, 5.7, 22.83], [-3.89, 4.68, 22.62], [-7.85, -4.53, 7.1], [-7.85, 4.53, 7.73], [-7.85, -6.79, 9.26], [-7.85, -4.53, 10.75], [-7.85, 4.53, 11.43], [-7.85, -4.53, 13.19], [-7.85, 4.53, 13.85], [0.0, 0.0, 15.34], [-7.85, -4.53, 16.83], [-7.85, 4.53, 17.49], [-7.86, -4.57, 19.2], [-7.86, 4.51, 19.92], [-0.08, 0.11, 21.59], [-7.89, -4.53, 22.97], [-7.81, 4.59, 23.89], [-1.96, 5.66, 7.1], [-7.85, -2.27, 7.73], [-1.96, 3.4, 9.26], [-1.96, 5.66, 10.75], [-7.85, -2.26, 11.43], [-1.96, 5.66, 13.19], [-7.85, -2.27, 13.85], [-1.96, 3.4, 15.34], [-1.96, 5.66, 16.83], [-7.85, -2.27, 17.49], [-1.92, 5.63, 19.34], [-7.9, -2.42, 20.06], [-1.96, 3.04, 21.27], [-1.98, 6.0, 23.12], [-7.94, -2.15, 22.64], [-1.96, -1.14, 7.1], [-1.96, 7.92, 7.73], [-3.92, 6.8, 9.26], [-1.96, -1.13, 10.75], [-1.96, 7.93, 11.43], [-1.96, -1.13, 13.19], [-1.96, 7.93, 13.85], [-3.92, 6.8, 15.34], [-1.96, -1.13, 16.83], [-1.96, 7.93, 17.49], [-2.01, -1.16, 19.3], [-1.91, 7.95, 19.93], [-3.36, 7.23, 21.6], [-1.89, -0.96, 22.83], [-2.08, 8.27, 24.05], [-4.48, 0.25, 43.26], [-2.38, -0.49, 43.24], [-3.22, 0.5, 43.29], [-2.79, 1.71, 43.3], [-1.22, 6.28, 42.3], [-0.31, 0.97, 42.42], [-6.71, -1.64, 41.37], [-7.13, -2.86, 41.38], [-6.28, -3.83, 41.4], [-8.4, -3.1, 41.43], [-4.07, 1.45, 40.19], [-1.97, 0.73, 40.2], [-3.23, 0.49, 40.21], [-3.65, -0.74, 40.18], [-2.23, 3.34, 39.25], [-3.22, 8.44, 39.16], [-7.53, -4.15, 38.17], [-7.15, -2.91, 38.13], [-5.89, -2.62, 38.13], [-8.03, -1.97, 38.13], [-3.19, 0.56, 37.07], [-4.45, 0.27, 37.07], [-2.31, -0.39, 37.07], [-2.81, 1.8, 37.04], [-1.24, 6.19, 36.03], [-0.26, 1.09, 35.99], [-6.73, -1.6, 34.99], [-7.11, -2.84, 34.95], [-6.23, -3.79, 34.95], [-8.37, -3.13, 34.96], [-4.1, 1.43, 33.89], [-1.97, 0.78, 33.89], [-3.22, 0.48, 33.89], [-3.61, -0.75, 33.86], [-2.23, 3.35, 32.85], [-3.21, 8.45, 32.81], [-7.53, -4.15, 31.8], [-7.15, -2.91, 31.76], [-5.89, -2.62, 31.77], [-8.03, -1.97, 31.77], [-4.45, 0.27, 30.7], [-2.31, -0.39, 30.71], [-3.19, 0.56, 30.71], [-2.8, 1.79, 30.65], [-1.23, 6.19, 29.72], [-0.26, 1.09, 29.68], [-6.69, -1.61, 28.58], [-7.11, -2.83, 28.57], [-6.26, -3.8, 28.58], [-8.37, -3.08, 28.6], [-3.17, 0.42, 27.49], [-3.98, 1.42, 27.54], [-1.91, 0.62, 27.51], [-3.64, -0.78, 27.38], [-2.18, 3.25, 26.57], [-3.13, 8.32, 26.48], [-7.62, -3.71, 25.4], [-7.24, -2.47, 25.3], [-6.0, -2.22, 25.0], [-8.07, -1.52, 25.51], [-9.39, 1.94, 43.26], [-7.29, 1.21, 43.24], [-8.12, 2.19, 43.29], [-7.7, 3.41, 43.3], [-4.17, -2.22, 42.3], [-5.21, 2.67, 42.42], [-3.77, 6.86, 41.37], [-4.19, 5.63, 41.38], [-3.34, 4.67, 41.4], [-5.45, 5.4, 41.43], [-8.98, 3.15, 40.19], [-6.87, 2.43, 40.2], [-8.13, 2.19, 40.21], [-8.55, 0.96, 40.18], [-7.14, 5.04, 39.25], [-6.16, -0.05, 39.16], [-4.59, 4.34, 38.17], [-4.21, 5.58, 38.13], [-2.95, 5.87, 38.13], [-5.09, 6.53, 38.13], [-8.09, 2.26, 37.07], [-9.35, 1.97, 37.07], [-7.21, 1.31, 37.07], [-7.71, 3.5, 37.04], [-4.18, -2.3, 36.03], [-5.16, 2.79, 35.99], [-3.79, 6.9, 34.99], [-4.17, 5.66, 34.95], [-3.29, 4.71, 34.95], [-5.43, 5.37, 34.96], [-9.01, 3.13, 33.89], [-6.87, 2.47, 33.89], [-8.13, 2.18, 33.89], [-8.51, 0.94, 33.86], [-7.14, 5.05, 32.85], [-6.15, -0.05, 32.81], [-4.59, 4.34, 31.8], [-4.21, 5.58, 31.76], [-2.95, 5.87, 31.77], [-5.09, 6.53, 31.77], [-9.35, 1.97, 30.7], [-7.21, 1.31, 30.71], [-8.09, 2.26, 30.71], [-7.71, 3.49, 30.65], [-4.17, -2.3, 29.7], [-5.16, 2.81, 29.67], [-3.72, 6.85, 28.59], [-4.16, 5.63, 28.54], [-3.32, 4.65, 28.59], [-5.42, 5.41, 28.48], [-8.13, 2.28, 27.51], [-9.01, 3.22, 27.42], [-6.88, 2.58, 27.48], [-8.51, 1.05, 27.56], [-7.26, 5.13, 26.44], [-6.13, 0.14, 26.52], [-4.7, 4.11, 25.37], [-4.27, 5.32, 25.32], [-3.01, 5.58, 25.45], [-5.09, 6.31, 25.13]], "relaxed_positions_A": [[-5.89, -1.14, 7.1], [-3.93, -2.27, 7.73], [-5.88, -3.39, 9.26], [-5.89, -1.13, 10.75], [-3.92, -2.26, 11.43], [-5.89, -1.13, 13.19], [-3.92, -2.27, 13.85], [-5.89, -3.4, 15.34], [-5.89, -1.13, 16.83], [-3.92, -2.27, 17.49], [-5.9, -1.16, 19.54], [-3.9, -2.27, 19.99], [-5.97, -3.75, 21.43], [-5.95, -1.02, 22.78], [-3.94, -2.15, 22.73], [-7.85, 2.26, 7.1], [-5.89, 1.13, 7.73], [-7.85, 0.01, 9.26], [-7.85, 2.26, 10.75], [-5.88, 1.13, 11.43], [-7.85, 2.27, 13.19], [-5.89, 1.13, 13.85], [-7.85, 0.0, 15.34], [-7.85, 2.27, 16.83], [-5.89, 1.13, 17.49], [-7.85, 2.29, 19.2], [-5.93, 1.21, 19.95], [-7.9, 0.42, 21.61], [-7.83, 2.33, 23.07], [-5.95, 1.04, 23.96], [-3.93, 2.26, 7.1], [-1.96, 1.13, 7.73], [-3.92, 0.01, 9.26], [-3.93, 2.26, 10.75], [-1.96, 1.13, 11.43], [-3.92, 2.27, 13.19], [-1.96, 1.13, 13.85], [-3.92, 0.0, 15.34], [-3.92, 2.27, 16.83], [-1.96, 1.13, 17.49], [-3.98, 2.33, 19.23], [-2.02, 1.18, 19.9], [-3.99, 0.42, 21.52], [-3.97, 2.29, 23.0], [-2.06, 1.3, 23.91], [-5.89, 5.66, 7.1], [-3.93, 4.53, 7.73], [-5.88, 3.4, 9.26], [-5.89, 5.66, 10.75], [-3.92, 4.53, 11.43], [-5.89, 5.66, 13.19], [-3.92, 4.53, 13.85], [-5.89, 3.4, 15.34], [-5.89, 5.66, 16.83], [-3.92, 4.53, 17.49], [-5.79, 5.68, 19.44], [-3.82, 4.49, 20.06], [-6.15, 3.26, 21.54], [-5.99, 5.7, 22.81], [-3.88, 4.63, 22.72], [-7.85, -4.53, 7.1], [-7.85, 4.53, 7.73], [-7.85, -6.79, 9.26], [-7.85, -4.53, 10.75], [-7.85, 4.53, 11.43], [-7.85, -4.53, 13.19], [-7.85, 4.53, 13.85], [0.0, 0.0, 15.34], [-7.85, -4.53, 16.83], [-7.85, 4.53, 17.49], [-7.85, -4.55, 19.22], [-7.86, 4.52, 19.92], [-0.04, 0.08, 21.59], [-7.87, -4.54, 22.99], [-7.76, 4.57, 23.86], [-1.96, 5.66, 7.1], [-7.85, -2.27, 7.73], [-1.96, 3.4, 9.26], [-1.96, 5.66, 10.75], [-7.85, -2.26, 11.43], [-1.96, 5.66, 13.19], [-7.85, -2.27, 13.85], [-1.96, 3.4, 15.34], [-1.96, 5.66, 16.83], [-7.85, -2.27, 17.49], [-1.92, 5.63, 19.35], [-7.89, -2.4, 20.06], [-1.96, 3.06, 21.28], [-2.0, 5.96, 23.1], [-7.96, -2.19, 22.8], [-1.96, -1.14, 7.1], [-1.96, 7.92, 7.73], [-3.92, 6.8, 9.26], [-1.96, -1.13, 10.75], [-1.96, 7.93, 11.43], [-1.96, -1.13, 13.19], [-1.96, 7.93, 13.85], [-3.92, 6.8, 15.34], [-1.96, -1.13, 16.83], [-1.96, 7.93, 17.49], [-2.01, -1.14, 19.31], [-1.93, 7.94, 19.93], [-3.47, 7.16, 21.56], [-1.92, -0.97, 22.81], [-2.09, 8.23, 24.02], [-4.47, 0.22, 43.24], [-2.37, -0.52, 43.22], [-3.2, 0.47, 43.27], [-2.78, 1.68, 43.29], [-1.21, 6.25, 42.29], [-0.29, 0.94, 42.4], [-6.7, -1.67, 41.35], [-7.12, -2.89, 41.36], [-6.27, -3.86, 41.39], [-8.38, -3.13, 41.41], [-4.06, 1.42, 40.18], [-1.95, 0.7, 40.18], [-3.21, 0.46, 40.19], [-3.64, -0.77, 40.16], [-2.22, 3.31, 39.23], [-3.2, 8.41, 39.14], [-7.52, -4.18, 38.15], [-7.14, -2.94, 38.11], [-5.88, -2.65, 38.12], [-8.02, -2.0, 38.11], [-3.17, 0.53, 37.06], [-4.43, 0.24, 37.05], [-2.29, -0.42, 37.05], [-2.79, 1.77, 37.02], [-1.23, 6.16, 36.01], [-0.24, 1.06, 35.97], [-6.72, -1.63, 34.97], [-7.1, -2.87, 34.93], [-6.22, -3.82, 34.93], [-8.36, -3.16, 34.94], [-4.09, 1.4, 33.87], [-1.95, 0.75, 33.87], [-3.21, 0.45, 33.88], [-3.59, -0.78, 33.84], [-2.22, 3.32, 32.83], [-3.2, 8.42, 32.79], [-7.52, -4.18, 31.79], [-7.14, -2.94, 31.75], [-5.88, -2.65, 31.75], [-8.02, -2.0, 31.75], [-4.43, 0.24, 30.69], [-2.29, -0.42, 30.69], [-3.17, 0.53, 30.69], [-2.78, 1.76, 30.66], [-1.21, 6.15, 29.64], [-0.24, 1.06, 29.63], [-6.68, -1.64, 28.59], [-7.09, -2.86, 28.58], [-6.25, -3.84, 28.58], [-8.36, -3.13, 28.62], [-3.16, 0.35, 27.51], [-3.97, 1.36, 27.6], [-1.9, 0.54, 27.53], [-3.63, -0.84, 27.35], [-2.16, 3.18, 26.53], [-3.12, 8.25, 26.42], [-7.58, -3.78, 25.46], [-7.22, -2.53, 25.4], [-5.99, -2.27, 25.08], [-8.06, -1.62, 25.68], [-9.37, 1.92, 43.24], [-7.27, 1.18, 43.22], [-8.11, 2.17, 43.27], [-7.68, 3.38, 43.29], [-4.15, -2.25, 42.29], [-5.2, 2.64, 42.4], [-3.75, 6.83, 41.35], [-4.18, 5.6, 41.36], [-3.33, 4.64, 41.39], [-5.44, 5.37, 41.41], [-8.97, 3.12, 40.18], [-6.86, 2.4, 40.18], [-8.12, 2.16, 40.19], [-8.54, 0.93, 40.16], [-7.12, 5.01, 39.23], [-6.15, -0.08, 39.14], [-4.57, 4.31, 38.15], [-4.19, 5.55, 38.11], [-2.93, 5.84, 38.12], [-5.07, 6.5, 38.11], [-8.08, 2.23, 37.06], [-9.34, 1.94, 37.05], [-7.2, 1.28, 37.05], [-7.7, 3.47, 37.02], [-4.17, -2.33, 36.01], [-5.15, 2.76, 35.97], [-3.78, 6.87, 34.97], [-4.16, 5.63, 34.93], [-3.27, 4.68, 34.93], [-5.41, 5.34, 34.94], [-9.0, 3.1, 33.87], [-6.86, 2.44, 33.87], [-8.12, 2.15, 33.88], [-8.5, 0.92, 33.84], [-7.12, 5.02, 32.83], [-6.14, -0.08, 32.79], [-4.57, 4.31, 31.79], [-4.19, 5.55, 31.75], [-2.93, 5.84, 31.75], [-5.07, 6.5, 31.75], [-9.34, 1.94, 30.69], [-7.2, 1.28, 30.69], [-8.08, 2.23, 30.69], [-7.69, 3.46, 30.66], [-4.16, -2.34, 29.63], [-5.15, 2.78, 29.61], [-3.71, 6.82, 28.59], [-4.15, 5.6, 28.55], [-3.32, 4.62, 28.59], [-5.42, 5.37, 28.51], [-8.13, 2.25, 27.51], [-9.01, 3.18, 27.41], [-6.88, 2.56, 27.5], [-8.5, 1.01, 27.55], [-7.25, 5.11, 26.38], [-6.11, 0.13, 26.47], [-4.67, 4.04, 25.47], [-4.24, 5.24, 25.37], [-2.98, 5.52, 25.48], [-5.05, 6.24, 25.18]], "largest_force_eV_per_A": 0.249}, "run_times": ["structure search with the learned potential PET-MAD and D3 (225 atoms): 822 s on 16 vCPUs (AMD EPYC).", "r²SCAN+rVV10 potentials and edges of a bulk crystal in our DFT code, 2 runs (5 to 20 atoms): 6 s each on 16 vCPUs (AMD EPYC).", "HSE06 band edges of a bulk crystal in our DFT code, 2 runs (5 to 20 atoms): 7 to 8 s each on 16 vCPUs (AMD EPYC).", "r²SCAN+rVV10 relaxation of a slab in our DFT code, 3 runs (105 to 225 atoms): 71 to 766 s each on 16 vCPUs (AMD EPYC, Intel Xeon).", "r²SCAN+rVV10 single point of a slab in our DFT code (225 atoms): 294 s on 60 vCPUs (AMD EPYC).", "r²SCAN+rVV10 single point of a slab in our DFT code, 2 runs (105 to 120 atoms): 101 to 139 s each on 16 vCPUs (AMD EPYC)."]}